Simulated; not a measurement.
{"property": "local vibrational modes of a defect", "host": "diamond", "formula": "C", "defect": "As on a site of C paired with an interstitial C", "symbol": "As_C–C_i", "charge": "0", "space_group_of_the_host": "Fd-3m", "series": ["Local modes of an interstitial C paired with another defect, in diamond", "Local modes of As_C–C_i in diamond, by charge", "Local modes of As_C–C_i(0) across hosts"], "method": "Every value is calculated by DFT, and not measured, in the plane-wave PAW program VASP 6.6.1, and is in the meta-GGA r²SCAN unless it's under another method's name. The cell has 96 sites, on the lattice of r²SCAN in our DFT code, with one mean-value k-point, a cutoff of 500 eV and the PAW files As_GW and C_GW_new. Each run began with a rough one in PBEsol. The form and spin that it starts from were the lowest at this charge in HSE06, in a search of many sites, shapes and spins in our DFT code, on an earlier build, in which this charge is stable for some Fermi levels. That leaves out states whose carrier spreads into the host's bands. Such a search misses a lower form in about 4% of cases. r²SCAN relaxed that start, and moved the light atom (C#1) by ±0.02 Å along three axes. The other force constants began as the perfect supercell's in r²SCAN, with guessed springs for new bonds. Those that a local mode needs were then calculated, by further moves along it, until at least 95% of it lay along calculated moves. That analysis is by our own code. To compare methods, the screened hybrid HSE06 and the GGAs PBEsol and RPBE were each set to relax the defect in that cell, and to move it there along the highest of those modes, up to three (only the highest of a degenerate set), allowing for a small change in their shape. All keep that one lattice. Each method's own would change its values. There is no dispersion term, spin–orbit coupling, temperature or zero-point expansion of the lattice.", "lab_check": "For modes of heavier atoms, r²SCAN passed a check against 45 measured lines in semiconductors, with none in an oxide. It found no mode for one. Its harmonic values of the rest were 2.0% off on average and 9% at worst, and its changes between defects in one host were 8% off, with the right sign in 269 of the 270 that were over 3%. HSE06 was about 2% off, and PBEsol and RPBE 3 to 4% too low. Over both H and heavier atoms, 45 isotope shifts were 4.6% off. Most of the measured lines were read in abstracts, reviews and tables, and no mode in a gap of the host's bands was among them.", "known_error": "In 95 defects in oxides, nitrides and other crystals with wide gaps, a cell of about twice this size changed local modes by 0.5% on average and 2.6% at most, but for one that relaxed otherwise. A 2×2×2 k-mesh changed those of about 120 defects by 0.2% on average and 3% at most. Harder PAW files at 950 eV changed 115 defects' modes by 0.5% on average and 7% at most. Moving every atom changed three defects' by at most 0.2%. A mode near a band's edge can count as local in one cell and not in another, and one can be missed if it's weakly localised, above all in a gap, or if it lies mostly on a displaced neighbour. Under 1,000 cm⁻¹ HSE06's values, which come from its forces, are now and then rough. ", "definitions": "A local mode here lies outside the perfect crystal's phonon bands (over 1% above their top, or in a gap and 2.5% clear of them), and has at least 30% of its kinetic energy on the light atoms and their neighbours. The defect's other atoms may have modes of their own, which are given apart, and only where they were calculated and lie over 2% above the bands. The point group is that of the atoms within about 3 Å of the defect, to 0.05 Å. Modes that it makes degenerate are given as one, at their mean, since the cell's shape and its k-points can split them, and can lower the point group too. Wavenumbers are harmonic unless they're called anharmonic, and are for each element's commonest isotope. Whether a mode shows in infrared absorption or Raman scattering isn't calculated. A light atom's force constants and own wavenumbers are with every other atom held, along its three principal axes, and aren't lines of a spectrum. Its quartiles are those of the wavenumbers among which its kinetic energy along that axis is shared once all atoms move. Inside the host's bands these are rough, since they rest mostly on the perfect crystal's force constants, and are no sharp lines. A small v is a vacancy.", "notes": ["The defect's name may not fit its relaxed structure. The values are those of the structure that is given.", "The calculated moves show that the defect has a further mode above the host's bands. It has no value here, as it lies mostly on other atoms, or wasn't calculated in full."], "structure_in_r²SCAN": {"shape": "One As lies on a 4-fold site of C, with 5 C at 1.78 to 2.01 Å. One C lies 0.68 Å from a 4-fold site of C, with 3 C at 1.33 to 1.45 Å and 1 As at 2.01 Å. Those two atoms are 2.01 Å apart. Of the host's other atoms, these have drawn apart: C–C from 1.54 to 2.23 Å and C–C from 1.54 to 2.20 Å.", "point_group": "Cs", "atoms_Å": {"C#1": "0.000 0.000 0.000", "C#2": "-0.271 1.276 -0.242", "C#3": "0.731 -0.510 -1.125", "C#4": "-1.139 -0.496 0.740", "As#5": "1.359 0.564 1.372", "C#6": "-1.202 1.689 -1.169", "C#7": "-0.260 2.577 1.618", "C#8": "1.597 2.561 -0.242", "C#9": "0.577 1.992 0.606"}, "largest_force_left_eV/Å": 0.007}, "electrons_in_r²SCAN": {"net_spin_μB": 1, "moments_in_the_atoms'_spheres_μB": {"C#2": 0.49}, "least_gap_within_one_spin_at_the_k_point_eV": 2.64, "energies_of_other_net_spins_above_it_unrelaxed_eV": {"3 μB": 3.71}}, "top_of_the_host's_phonon_bands_in_r²SCAN": "1349 cm⁻¹, from the force constants of a perfect cell of 216 sites.", "local_modes": [{"r²SCAN_wavenumber_cm⁻¹": 1850, "degeneracy": 1, "lies": "37% above the host's phonon bands", "motion": "It mainly stretches C#2–C#1.", "shares_of_its_kinetic_energy": {"C#2": 0.54, "C#1": 0.38, "C#6": 0.07}, "moves_for_a_longest_of_1": {"C#1": "0.13 -0.82 0.09", "C#2": "-0.38 0.85 -0.37", "C#3": "-0.01 0.04 0.04", "C#6": "0.24 -0.13 0.24", "C#9": "0.04 0.04 0.04"}, "changes_of_bonds_with_those_moves": {"C#1–C#2": 1.79, "C#1–C#3": -0.33, "C#1–C#4": -0.24}, "direction_of_C#1's_move": "11° from a ⟨100⟩ direction", "isotopes_in_r²SCAN": [{"change": "¹³C in place of ¹²C at C#1", "wavenumber_cm⁻¹": 1824, "shift_cm⁻¹": -25.8}, {"change": "¹³C in place of ¹²C at C#2", "wavenumber_cm⁻¹": 1811, "shift_cm⁻¹": -38.6}], "by_method_cm⁻¹": {"r²SCAN": 1850, "HSE06": 1859, "PBEsol": 1816, "RPBE": 1823, "r²SCAN on a shifted 2×2×2 k-mesh": 1852}, "methods'_range_as_%_of_their_mean": 2.4}, {"r²SCAN_wavenumber_cm⁻¹": 1634, "degeneracy": 1, "lies": "21% above the host's phonon bands", "motion": "It's mostly a motion of other atoms, with under a tenth of its kinetic energy on C#1.", "shares_of_its_kinetic_energy": {"C#2": 0.53, "C#6": 0.19, "C#9": 0.19, "C#1": 0.07}, "moves_for_a_longest_of_1": {"C#1": "0.06 -0.37 0.02", "C#2": "0.62 0.47 0.62", "C#3": "0.01 0.01 0.05", "C#6": "-0.41 0.12 -0.42", "C#9": "-0.33 -0.33 -0.36"}, "changes_of_bonds_with_those_moves": {"C#1–C#2": 0.59, "C#1–C#3": -0.18, "C#1–C#4": -0.1}, "isotopes_in_r²SCAN": [{"change": "¹³C in place of ¹²C at C#1", "wavenumber_cm⁻¹": 1629, "shift_cm⁻¹": -5.2}, {"change": "¹³C in place of ¹²C at C#2", "wavenumber_cm⁻¹": 1601, "shift_cm⁻¹": -33.3}], "by_method_cm⁻¹": {"r²SCAN": 1634, "HSE06": 1649, "PBEsol": 1614, "RPBE": 1619, "r²SCAN on a shifted 2×2×2 k-mesh": 1635}, "methods'_range_as_%_of_their_mean": 2.2}, {"r²SCAN_wavenumber_cm⁻¹": 1466, "degeneracy": 1, "lies": "9% above the host's phonon bands", "shares_of_its_kinetic_energy": {"C#1": 0.27, "C#9": 0.2, "C#3": 0.14, "C#7": 0.13, "C#4": 0.11, "C#8": 0.08}, "moves_for_a_longest_of_1": {"C#1": "-0.69 -0.04 0.72", "C#2": "0.01 0.04 0.04", "C#3": "0.28 -0.29 -0.58", "C#4": "0.53 0.22 -0.27", "C#7": "0.32 -0.37 -0.50", "C#8": "0.39 0.24 -0.30", "C#9": "-0.61 0.07 0.61"}, "changes_of_bonds_with_those_moves": {"C#1–C#3": 1.61, "C#1–C#4": -1.55}, "direction_of_C#1's_move": "3° from a ⟨110⟩ direction", "isotopes_in_r²SCAN": [{"change": "¹³C in place of ¹²C at C#1", "wavenumber_cm⁻¹": 1457, "shift_cm⁻¹": -9.4}], "by_method_cm⁻¹": {"r²SCAN": 1466, "HSE06": 1487, "PBEsol": 1452, "RPBE": 1457, "r²SCAN on a shifted 2×2×2 k-mesh": 1469}, "methods'_range_as_%_of_their_mean": 2.4}, {"r²SCAN_wavenumber_cm⁻¹": 1442, "degeneracy": 1, "lies": "7% above the host's phonon bands", "shares_of_its_kinetic_energy": {"C#7": 0.22, "C#9": 0.22, "C#1": 0.17, "C#3": 0.16, "C#4": 0.05, "C#8": 0.05, "C#6": 0.02}, "moves_for_a_longest_of_1": {"C#1": "-0.55 0.27 0.64", "C#2": "-0.06 0.20 -0.02", "C#3": "0.26 -0.41 -0.70", "C#4": "0.42 0.16 -0.19", "C#6": "0.20 -0.12 0.21", "C#7": "-0.40 0.59 0.70", "C#8": "-0.33 -0.20 0.29", "C#9": "0.45 -0.47 -0.76"}, "changes_of_bonds_with_those_moves": {"C#1–C#3": 1.7, "C#1–C#4": -1.15, "C#1–As#5": -0.14}, "isotopes_in_r²SCAN": [{"change": "¹³C in place of ¹²C at C#1", "wavenumber_cm⁻¹": 1428, "shift_cm⁻¹": -14.0}]}], "light_atoms_in_r²SCAN": [{"atom": "C#1", "neighbours_Å": {"C#2": 1.326, "C#3": 1.435, "C#4": 1.446, "As#5": 2.012}, "principal_axes": [{"axis": "0.13 -0.99 0.06", "force_constant_eV/Å²": 89.0, "own_wavenumber_cm⁻¹": 1420, "quartiles_cm⁻¹": [780, 1400, 1850]}, {"axis": "-0.68 -0.05 0.73", "force_constant_eV/Å²": 57.7, "own_wavenumber_cm⁻¹": 1144, "quartiles_cm⁻¹": [650, 1230, 1470]}, {"axis": "0.72 0.13 0.68", "force_constant_eV/Å²": 33.7, "own_wavenumber_cm⁻¹": 874, "quartiles_cm⁻¹": [730, 880, 970]}]}], "bonds_by_method_Å": {"C#1–C#2": {"r²SCAN": 1.326, "HSE06": 1.329, "PBEsol": 1.332, "RPBE": 1.332, "r²SCAN on a shifted 2×2×2 k-mesh": 1.326}}, "host_crystal": {"primitive_cell_Å": ["0.0000 1.7799 -1.7799", "-1.7799 -1.7799 0.0000", "0.0000 1.7799 1.7799"], "supercell_matrices": {"96 sites": [[2, 4, 4], [0, 4, 1], [-2, 0, 3]]}}, "run_times": ["r²SCAN relaxation, force constants and local modes, in VASP, in the small cell (97 atoms): 2,229 s on 16 vCPUs (Intel Xeon).", "HSE06 relaxation and displacements, in VASP, in the small cell (97 atoms): 1,231 s on 32 vCPUs (Intel Xeon).", "PBEsol relaxation and displacements, in VASP, in the small cell (97 atoms): 424 s on 16 vCPUs (Intel Xeon).", "RPBE relaxation and displacements, in VASP, in the small cell (97 atoms): 589 s on 16 vCPUs (AMD EPYC).", "r²SCAN relaxation and displacements, in VASP, in the small cell, on a 2×2×2 k-mesh (97 atoms): 2,045 s on 16 vCPUs (Intel Xeon).", "r²SCAN single point at another spin, in VASP, in the small cell (97 atoms): 167 s on 16 vCPUs (AMD EPYC)."]}